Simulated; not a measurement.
{"material": "amorphous Al₅₇Si₃₈Ti₅ oxynitride with 37% N", "family": "silicate, aluminate and oxynitride glasses", "design": {"Al": 57, "Mg": 0, "Sr": 0, "La": 0, "Y": 0, "Sc": 0, "Ta": 0, "Ti": 5, "nitrogen": 37}, "nominal_atomic_percent": {"Al": 23.29, "Si": 15.53, "Ti": 2.04, "O": 37.26, "N": 21.88}, "method": "One small cell of this glass, which a learned potential quenched from the melt. r²SCAN in the DFT code relaxed the atoms without spin, in a cell whose volume the potential had set, and HSE06 was run on the result. A gap lies between a cell's highest filled and lowest empty levels at Γ, so tail and defect states count. The formation energy is from the elements' crystals and O₂ and N₂ molecules, with no correction. The quench is many orders of magnitude faster than any real melt's, and the glass has no hydrogen or pores, so a deposited film may be denser or lighter. This composition may crystallise, unmix or lose nitrogen when it is really melted.", "check_against_measurements": "None of these values has been checked against measurements.", "atoms_in_the_cell": {"Al": 19, "N": 17, "O": 29, "Si": 12, "Ti": 1}, "shows_crystalline_order": false, "formation_energy_ev_per_atom": -2.286, "r2scan_gap_ev": 2.108, "hse06_gap_ev": 3.223, "relaxation": {"converged": true, "steps": 10, "energy_change_ev": -0.107, "largest_force_left_ev_per_angstrom": 0.02}, "structure_from_the_learned_potential": {"cubic_cell_side_angstrom": 9.727, "positions_angstrom": {"Al": [[7.295, 0.82, 6.048], [1.082, 2.093, 2.3], [7.348, 4.764, 4.185], [1.653, 2.596, 7.859], [1.71, 0.138, 0.076], [3.175, 0.139, 3.408], [6.421, 8.234, 1.49], [3.274, 9.616, 6.724], [2.856, 5.541, 8.233], [3.213, 4.124, 3.288], [4.742, 5.379, 0.771], [9.474, 7.292, 9.657], [6.642, 4.917, 7.971], [0.27, 4.637, 1.94], [9.478, 6.747, 4.263], [9.724, 0.424, 4.22], [4.955, 6.932, 6.32], [6.934, 8.353, 7.641], [1.34, 7.821, 2.477]], "N": [[2.833, 3.756, 8.654], [1.542, 8.813, 6.689], [9.03, 8.275, 7.957], [9.115, 0.777, 5.918], [4.866, 1.89, 9.574], [4.596, 8.442, 7.243], [5.354, 3.626, 7.376], [5.833, 8.917, 9.619], [4.386, 1.391, 2.777], [5.495, 6.635, 1.994], [7.703, 6.567, 3.846], [4.049, 3.901, 1.647], [7.794, 4.03, 2.442], [3.909, 3.237, 4.808], [3.095, 8.203, 2.772], [0.24, 6.21, 5.942], [3.999, 6.516, 9.273]], "O": [[0.68, 6.183, 2.822], [6.425, 6.609, 7.344], [6.224, 1.691, 5.009], [3.414, 5.771, 3.703], [6.701, 8.979, 3.054], [5.903, 4.98, 5.155], [0.204, 8.434, 3.777], [6.893, 0.623, 7.828], [7.054, 8.716, 5.73], [3.203, 1.61, 7.388], [0.765, 1.03, 8.459], [1.58, 0.9, 3.537], [3.107, 9.157, 9.198], [8.994, 1.469, 2.896], [8.296, 4.643, 7.614], [7.357, 1.522, 0.733], [9.674, 2.927, 1.093], [1.287, 6.509, 8.378], [2.339, 1.536, 1.067], [8.675, 4.114, 5.035], [6.409, 5.008, 0.03], [7.921, 7.534, 0.879], [5.162, 7.473, 4.567], [1.507, 3.696, 2.897], [0.778, 3.549, 6.776], [3.756, 5.59, 6.507], [0.813, 8.495, 0.87], [9.278, 5.597, 0.62], [3.839, 0.44, 5.065]], "Si": [[0.674, 7.358, 7.09], [8.221, 2.453, 1.788], [0.162, 9.725, 7.202], [4.242, 7.013, 3.162], [4.022, 2.244, 1.341], [9.367, 4.608, 6.402], [6.24, 0.878, 9.384], [4.717, 1.781, 4.43], [4.676, 4.241, 5.922], [6.779, 7.933, 4.273], [4.337, 8.152, 8.924], [4.164, 2.774, 8.263]], "Ti": [[7.438, 5.706, 1.447]]}}, "structure_relaxed_by_dft": {"cubic_cell_side_angstrom": 9.727, "positions_angstrom": {"Al": [[7.302, 0.852, 6.054], [1.08, 2.092, 2.306], [7.32, 4.79, 4.197], [1.664, 2.598, 7.813], [1.746, 0.138, 0.062], [3.187, 0.139, 3.413], [6.406, 8.235, 1.495], [3.295, 9.595, 6.733], [2.838, 5.537, 8.238], [3.211, 4.118, 3.304], [4.722, 5.386, 0.784], [9.45, 7.334, 9.669], [6.668, 4.875, 7.98], [0.252, 4.645, 1.954], [9.475, 6.77, 4.262], [0.014, 0.439, 4.244], [4.994, 6.871, 6.306], [6.895, 8.342, 7.618], [1.335, 7.836, 2.486]], "N": [[2.816, 3.749, 8.64], [1.541, 8.794, 6.676], [9.02, 8.277, 7.951], [9.123, 0.788, 5.943], [4.859, 1.892, 9.572], [4.657, 8.421, 7.221], [5.359, 3.609, 7.379], [5.82, 8.915, 9.622], [4.396, 1.382, 2.779], [5.485, 6.64, 1.997], [7.702, 6.579, 3.837], [4.054, 3.9, 1.667], [7.804, 4.045, 2.43], [3.927, 3.232, 4.803], [3.096, 8.206, 2.772], [0.195, 6.207, 5.94], [3.987, 6.514, 9.277]], "O": [[0.68, 6.199, 2.824], [6.45, 6.582, 7.373], [6.234, 1.711, 5.013], [3.409, 5.77, 3.697], [6.691, 9.002, 3.047], [5.89, 5.035, 5.209], [0.198, 8.455, 3.785], [6.87, 0.636, 7.83], [7.072, 8.732, 5.713], [3.212, 1.607, 7.373], [0.792, 1.02, 8.446], [1.593, 0.92, 3.561], [3.11, 9.16, 9.112], [9.007, 1.481, 2.897], [8.32, 4.582, 7.632], [7.347, 1.518, 0.742], [9.673, 2.938, 1.091], [1.272, 6.508, 8.375], [2.335, 1.508, 1.087], [8.617, 4.073, 5.043], [6.406, 5.001, 0.052], [7.904, 7.529, 0.894], [5.162, 7.484, 4.562], [1.502, 3.704, 2.881], [0.812, 3.554, 6.712], [3.756, 5.576, 6.527], [0.826, 8.511, 0.867], [9.259, 5.621, 0.63], [3.863, 0.435, 5.063]], "Si": [[0.662, 7.338, 7.086], [8.231, 2.461, 1.783], [0.17, 9.709, 7.214], [4.238, 7.011, 3.169], [4.039, 2.25, 1.353], [9.352, 4.586, 6.383], [6.226, 0.872, 9.385], [4.727, 1.778, 4.431], [4.67, 4.234, 5.932], [6.774, 7.949, 4.26], [4.344, 8.136, 8.906], [4.155, 2.772, 8.257]], "Ti": [[7.43, 5.71, 1.443]]}}, "run_times": ["a learned potential's quench at 7 K/ps in LAMMPS, 4 melts to a run, 4 runs (399 to 401 atoms): 3,653 to 3,988 s each on 4 vCPUs (AMD EPYC).", "a learned potential's quench of 6 small cells in LAMMPS (81 atoms): 290 s on 4 vCPUs (AMD EPYC).", "r²SCAN relaxation, 6 runs (78 to 81 atoms): 26 to 97 s each on 16 vCPUs (AMD EPYC, Intel Xeon).", "r²SCAN single point, 6 runs (78 to 81 atoms): 5 to 20 s each on 16 vCPUs (AMD EPYC, Intel Xeon).", "HSE06 single point, 6 runs (78 to 81 atoms): 14 to 44 s each on 16 vCPUs (AMD EPYC, Intel Xeon)."]}